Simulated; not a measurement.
{"title": "Ordered monolayers of R–SH (R = undecyl) on bare monoclinic HfO₂(-111)", "method": "Plane-wave PAW DFT in VASP 6.6.1, at 0 K with no vibrations. rev-vdW-DF2 relaxed the structures, and r²SCAN+rVV10, optB88-vdW and BEEF-vdW are single points on those. The three vdW-DFs use VASP's recommended PAW datasets at 500 eV, and r²SCAN+rVV10 harder ones at 600 eV. The single points have real-space projectors, a dipole correction and on a metal a finer mesh of k-points than the relaxations. Smearing is Gaussian, of 0.15 eV on a metal and otherwise 0.03, and energies are extrapolated to none. At each density, rigid molecules with extended chains were packed from random starts, the learned potential PET-MAD-S with D3 relaxed and varied the best of those, and DFT relaxed the lowest few. The free molecule is the lowest of up to four conformers, with its chain extended. A second search on the potential began from the lowest arrangements of the heads and their protons that it had found with ethyl tails.", "known_errors": "This kind of calculation missed our marks against measured monolayers, each of which was compared at its measured density, or else at the one with the lowest energy per molecule. For 33 layers the change of work function was off by 0.5 to 0.6 eV (69 to 87%, by the functional), mostly too negative, which is about as poor as guessing one value. Only 8 of those were measured from a clean face, and there rev-vdW-DF2 was off by 0.4 eV (56%). The tilts of 22 were off by 23° (109%), mostly too large. The thicknesses of 13 were off by 18%, and the densities of 18 by 19%, both mostly too small. The energies are unchecked. A second, harder search of 55 random layers found a packing over 0.1 eV lower for 3 of them, by up to 0.3 eV (16%). It moved their changes of work function, which depend strongly on the packing, by about 0.14 eV (12%) on average, and by up to 1.6 eV. Finer k-points moved 16 layers' energies by at most 0.02 eV (0.3% on average). The layer is a perfect crystal with at most three molecules in its cell, on a flat face. So small a cell can space the heads unevenly, which overstates a layer's crowding. A real layer has disordered chains, domains and pinholes, and may rebuild the face, as thiolates do on Cu, Ag and Au by binding adatoms. The search started from the stated form of the head, with acidic protons free to move, so another form may be lower. No barrier to forming the layer, or to its falling apart, was calculated. The energies leave out the entropy that a gas loses on binding, and any solvent, so they don't by themselves say which density forms. ", "face": {"name": "bare monoclinic HfO₂(-111)", "made": "The slab was cut from the bulk crystal, with 3 trilayers, of which the lowest is held. Its back is bare and relaxed. It keeps the lattice constants of r²SCAN+rVV10, and was relaxed again in each layer's own cell."}, "molecule": {"formula": "C₁₁H₂₄S", "smiles": "SCCCCCCCCCCC", "R": "undecyl"}, "equation": "R–SH → RS* + H*", "notation": "* marks what is on the face, and a negative energy is downhill from the clean face and the gas. The H* is on one of the face's anions. A tilt is from the face's normal, and the thickness runs from the clean face's highest atom to each molecule's highest, both other than H, and is averaged over the cell's molecules. The change of work function is that of the vacuum level over the face, against that under the slab. It leaves out band bending.", "layers": [{"molecules_per_nm²": 4.58, "area_per_molecule_Å²": 21.8, "molecules_in_the_cell": 2, "k_points": "3×3", "energy_of_the_equation_per_molecule_eV": {"rev-vdW-DF2": -1.99, "r²SCAN+rVV10": -2.18, "optB88-vdW": -2.43, "BEEF-vdW": -1.23}, "energy_per_area_in_rev-vdW-DF2_eV_per_nm²": -9.1, "change_of_work_function_eV": {"rev-vdW-DF2": -0.82, "r²SCAN+rVV10": -0.78, "optB88-vdW": -0.81, "BEEF-vdW": -0.75}, "tilt_of_each_tail_degrees": [42, 41], "thickness_Å": 11.7, "gauche_bonds_within_the_cell's_tails": 0, "each_molecule's_bonds_to_the_face_Å": ["S–Hf 2.58", "S–Hf 2.93"], "packings_relaxed_with_the_potential": 476, "DFT's_other_packings_above_it_eV_per_molecule": [0.21], "notes_on_the_results": {"doubts": ["Protons moved as it relaxed. In each cell the molecules have given 1 to the face, where by the equation they give 2. The values are of the relaxed structure."]}}, {"molecules_per_nm²": 2.29, "area_per_molecule_Å²": 43.7, "molecules_in_the_cell": 1, "k_points": "3×3", "energy_of_the_equation_per_molecule_eV": {"rev-vdW-DF2": -2.39, "r²SCAN+rVV10": -2.66, "optB88-vdW": -2.77, "BEEF-vdW": -1.77}, "energy_per_area_in_rev-vdW-DF2_eV_per_nm²": -5.5, "change_of_work_function_eV": {"rev-vdW-DF2": -0.8, "r²SCAN+rVV10": -0.77, "optB88-vdW": -0.8, "BEEF-vdW": -0.73}, "tilt_of_each_tail_degrees": [67], "thickness_Å": 7.1, "gauche_bonds_within_the_cell's_tails": 0, "each_molecule's_bonds_to_the_face_Å": ["S–Hf 2.62, S–Hf 2.85"], "packings_relaxed_with_the_potential": 221, "DFT's_other_packings_above_it_eV_per_molecule": [0.04, 0.15]}], "between_the_densities": {"molecules_per_nm²_with_the_lowest_energy_per_molecule": {"rev-vdW-DF2": 2.29, "r²SCAN+rVV10": 2.29, "optB88-vdW": 2.29, "BEEF-vdW": 2.29}, "one_density_is_within_0.05_eV_of_the_lowest_in_every_method": true, "energy_of_each_added_molecule_eV": {"from 2.29 to 4.58 per nm²": {"rev-vdW-DF2": -1.6, "r²SCAN+rVV10": -1.7, "optB88-vdW": -2.1, "BEEF-vdW": -0.7}}, "note": "An added molecule's energy is a small difference between two layers, which magnifies their errors several times."}, "structure_of_one_layer": {"molecules_per_nm²": 4.58, "cell_Å": [[6.265, 3.678, 0.0], [-5.605, 3.678, 0.0], [0.0, 0.0, 42.0]], "atoms_Å": ["O -3.95 3.17 1.00 held", "O 4.99 4.09 1.45 held", "O -1.22 4.18 1.55 held", "Hf -2.43 2.31 1.90 held", "O 2.56 4.31 1.95 held", "Hf 3.79 2.56 2.16 held", "Hf 0.65 3.77 2.45 held", "O 1.77 1.99 2.14 held", "Hf -5.03 3.99 2.42 held", "O 0.22 5.78 2.94 held", "O -0.57 2.21 3.15 held", "O -3.36 3.06 3.49 held", "O 3.72 2.88 4.13", "O 1.03 3.84 4.50", "O 0.24 0.27 4.73", "Hf -0.11 5.70 5.04", "O -1.38 4.10 5.26", "Hf -0.28 2.25 5.30", "Hf -3.34 3.50 5.49", "O -2.23 1.68 5.54", "Hf 2.76 3.79 5.74", "O 1.79 1.81 6.07", "O 1.62 5.61 6.26", "O 4.52 2.94 6.60", "O -0.26 2.62 7.35", "O -3.02 3.54 7.66", "O 2.42 3.67 7.83", "Hf 1.47 1.70 8.22", "O -5.35 3.77 8.66", "Hf 2.03 5.62 8.48", "Hf 4.50 3.21 8.56", "O 0.03 5.07 8.64", "Hf -1.27 3.50 8.92", "O -2.21 1.53 9.11", "O -2.36 5.38 9.28", "O 0.45 2.60 9.86", "S 1.90 5.22 11.03", "C 0.48 6.25 11.54", "C 0.37 6.36 13.05", "C -0.49 7.56 13.44", "C -0.59 7.76 14.94", "C -1.37 9.01 15.32", "C -1.48 9.20 16.82", "C -2.24 10.47 17.21", "C -2.36 10.64 18.72", "C -3.11 11.91 19.13", "C -3.23 12.09 20.64", "C -3.97 13.37 21.02", "H 0.62 7.25 11.10", "H -0.45 5.81 11.12", "H -0.03 5.43 13.47", "H 1.38 6.49 13.48", "H -1.50 7.47 13.00", "H -0.05 8.47 12.98", "H 0.43 7.82 15.37", "H -1.05 6.87 15.41", "H -0.89 9.89 14.86", "H -2.38 8.96 14.87", "H -0.46 9.23 17.26", "H -1.97 8.32 17.28", "H -1.74 11.35 16.77", "H -3.25 10.44 16.76", "H -2.87 9.76 19.16", "H -1.35 10.65 19.17", "H -4.12 11.91 18.67", "H -2.59 12.79 18.70", "H -3.75 11.21 21.06", "H -2.23 12.08 21.09", "H -4.06 13.48 22.12", "H -3.45 14.25 20.64", "H -4.99 13.38 20.60", "S -1.75 3.67 11.81", "C -2.95 4.98 12.30", "C -3.10 5.14 13.82", "C -3.96 6.36 14.21", "C -4.09 6.55 15.73", "C -4.87 7.80 16.14", "C -4.99 7.99 17.66", "C -5.75 9.25 18.08", "C -5.87 9.43 19.60", "C -6.61 10.70 20.02", "C -6.73 10.86 21.54", "C -7.46 12.14 21.96", "H -2.58 5.92 11.84", "H -3.91 4.76 11.81", "H -3.53 4.22 14.25", "H -2.10 5.25 14.27", "H -4.97 6.26 13.76", "H -3.53 7.27 13.75", "H -3.07 6.60 16.17", "H -4.56 5.66 16.18", "H -4.39 8.70 15.70", "H -5.89 7.76 15.70", "H -3.98 8.01 18.10", "H -5.49 7.10 18.10", "H -5.25 10.14 17.65", "H -6.76 9.24 17.64", "H -6.38 8.55 20.03", "H -4.85 9.43 20.05", "H -7.62 10.70 19.57", "H -6.09 11.58 19.60", "H -7.25 9.98 21.96", "H -5.72 10.85 21.99", "H -7.54 12.21 23.06", "H -6.94 13.04 21.60", "H -8.48 12.17 21.55", "H 0.96 3.26 10.42", "H -2.70 2.65 11.69"]}, "run_times": ["rev-vdW-DF2 relaxation of a molecule in VASP, with the learned potential PET-MAD-S choosing the steps, 2 runs (36 atoms): 299 to 651 s each on 32 vCPUs (AMD EPYC).", "single points of a molecule in VASP, in rev-vdW-DF2, optB88-vdW, BEEF-vdW (36 atoms): 422 s on 32 vCPUs (AMD EPYC).", "single points of a molecule in VASP, in r²SCAN+rVV10 (36 atoms): 440 s on 32 vCPUs (AMD EPYC).", "search over packings with the learned potential PET-MAD-S and D3, 6 runs (54 to 108 atoms): 282 to 1,222 s each on 32 vCPUs (AMD EPYC, Intel Xeon).", "rev-vdW-DF2 relaxation in VASP, with the learned potential PET-MAD-S choosing the steps, 5 runs (72 to 108 atoms): 646 to 7,200 s each on 32 vCPUs (AMD EPYC).", "rev-vdW-DF2 relaxation in VASP, with the learned potential PET-MAD-S choosing the steps, 3 runs (36 atoms): 595 to 1,187 s each on 16 vCPUs (AMD EPYC, Intel Xeon).", "single points in VASP, in rev-vdW-DF2, optB88-vdW, BEEF-vdW, 2 runs (72 to 108 atoms): 537 to 1,192 s each on 32 vCPUs (AMD EPYC).", "single points in VASP, in r²SCAN+rVV10, 3 runs (36 to 108 atoms): 738 to 1,577 s each on 32 vCPUs (AMD EPYC).", "single points in VASP, in rev-vdW-DF2, with spin, 2 runs (72 to 108 atoms): 431 to 601 s each on 32 vCPUs (AMD EPYC).", "single points in VASP, in rev-vdW-DF2, optB88-vdW, BEEF-vdW (36 atoms): 1,134 s on 16 vCPUs (AMD EPYC).", "search over packings with the learned potential PET-MAD-S and D3, 6 runs (45 to 72 atoms): 170 to 422 s each on 16 vCPUs (AMD EPYC, Intel Xeon)."]}